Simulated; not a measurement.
{"material": "amorphous Si₉₀Sr₁₀ oxynitride with 17% N", "family": "silicate, aluminate and oxynitride glasses", "design": {"Al": 0, "Mg": 0, "Sr": 10, "La": 0, "Y": 0, "Sc": 0, "Ta": 0, "Ti": 0, "nitrogen": 17}, "nominal_atomic_percent": {"Si": 32.71, "Sr": 3.63, "O": 52.83, "N": 10.82}, "method": "One small cell of this glass, which a learned potential quenched from the melt. r²SCAN in the DFT code relaxed the atoms without spin, in a cell whose volume the potential had set, and HSE06 was run on the result. A gap lies between a cell's highest filled and lowest empty levels at Γ, so tail and defect states count. The formation energy is from the elements' crystals and O₂ and N₂ molecules, with no correction. The quench is many orders of magnitude faster than any real melt's, and the glass has no hydrogen or pores, so a deposited film may be denser or lighter. This composition may crystallise, unmix or lose nitrogen when it is really melted.", "check_against_measurements": "None of these values has been checked against measurements.", "atoms_in_the_cell": {"N": 10, "O": 42, "Si": 27, "Sr": 3}, "shows_crystalline_order": false, "formation_energy_ev_per_atom": -2.511, "r2scan_gap_ev": 3.997, "hse06_gap_ev": 4.924, "relaxation": {"converged": true, "steps": 19, "energy_change_ev": -0.342, "largest_force_left_ev_per_angstrom": 0.057}, "structure_from_the_learned_potential": {"cubic_cell_side_angstrom": 10.492, "positions_angstrom": {"N": [[3.462, 5.971, 8.954], [5.294, 9.974, 8.985], [8.66, 6.938, 9.965], [1.552, 2.796, 9.265], [5.03, 4.848, 3.249], [3.808, 2.238, 10.058], [3.035, 4.204, 1.4], [9.651, 1.541, 10.352], [10.096, 7.971, 1.152], [10.028, 0.113, 1.775]], "O": [[5.435, 3.913, 5.654], [8.634, 5.493, 1.749], [8.148, 5.18, 7.868], [1.969, 8.963, 2.08], [3.029, 8.625, 9.132], [7.605, 1.101, 1.987], [6.543, 1.698, 9.645], [2.837, 0.488, 8.051], [8.11, 9.279, 4.348], [0.95, 7.023, 9.318], [9.965, 9.113, 8.93], [5.561, 4.345, 8.532], [4.176, 6.607, 5.322], [4.273, 7.504, 2.778], [7.862, 10.412, 7.904], [2.033, 6.446, 2.954], [9.656, 2.844, 7.822], [4.084, 9.007, 6.704], [7.086, 2.857, 7.161], [8.2, 7.786, 7.485], [2.148, 7.309, 6.981], [6.203, 6.781, 8.919], [9.746, 3.029, 1.968], [2.626, 8.497, 4.587], [9.744, 1.01, 4.563], [0.037, 8.973, 3.788], [7.629, 9.995, 10.44], [1.116, 4.123, 3.593], [4.114, 2.58, 7.424], [5.803, 2.06, 3.649], [5.962, 9.758, 3.12], [9.101, 3.981, 5.663], [7.47, 7.919, 1.973], [3.334, 2.734, 4.451], [9.8, 9.524, 6.312], [1.627, 1.948, 1.34], [5.141, 0.771, 1.285], [0.686, 5.154, 1.219], [5.684, 3.298, 1.122], [6.396, 7.229, 4.159], [9.636, 4.101, 10.053], [5.214, 5.713, 0.485]], "Si": [[5.005, 5.681, 9.281], [0.307, 9.133, 2.189], [7.025, 8.538, 3.454], [9.581, 9.921, 4.743], [2.421, 7.159, 8.616], [5.332, 2.009, 0.192], [8.955, 9.224, 7.642], [9.751, 4.466, 1.116], [8.476, 3.773, 7.107], [1.773, 4.933, 2.426], [10.267, 2.768, 9.31], [6.781, 0.142, 9.102], [4.981, 6.453, 3.91], [8.621, 0.469, 0.78], [8.632, 7.053, 1.185], [7.79, 6.607, 8.537], [2.683, 7.894, 3.091], [6.091, 0.811, 2.599], [2.466, 2.951, 0.331], [5.526, 3.409, 7.211], [0.058, 1.678, 1.35], [4.753, 3.343, 4.257], [3.882, 9.69, 8.192], [4.719, 4.559, 1.554], [3.26, 7.835, 5.931], [10.176, 7.807, 9.899], [3.047, 2.02, 8.558]], "Sr": [[1.028, 2.698, 5.323], [8.212, 2.861, 3.889], [5.138, 8.449, 0.471]]}}, "structure_relaxed_by_dft": {"cubic_cell_side_angstrom": 10.492, "positions_angstrom": {"N": [[3.492, 6.591, 9.597], [5.147, 10.008, 8.956], [8.613, 6.953, 9.999], [1.509, 2.88, 9.243], [5.148, 4.876, 3.216], [3.803, 2.254, 9.979], [3.113, 4.17, 1.42], [9.7, 1.503, 10.249], [10.173, 7.9, 1.108], [10.105, 0.043, 1.674]], "O": [[5.362, 3.979, 5.611], [8.712, 5.477, 1.776], [7.94, 5.163, 8.059], [2.005, 8.817, 2.119], [2.67, 8.938, 8.96], [7.713, 1.038, 1.889], [6.539, 1.624, 9.681], [2.803, 0.678, 7.818], [8.16, 9.413, 4.386], [0.837, 7.009, 9.2], [9.889, 9.148, 8.962], [5.11, 4.704, 8.366], [4.283, 6.605, 5.334], [4.225, 7.469, 2.83], [7.764, 10.368, 7.845], [2.033, 6.256, 3.107], [9.44, 2.899, 7.827], [3.999, 9.049, 6.654], [6.75, 2.945, 7.412], [8.184, 7.753, 7.51], [2.348, 7.074, 7.071], [6.146, 6.957, 8.949], [9.802, 2.946, 1.903], [2.517, 8.347, 4.674], [10.176, 0.82, 4.608], [0.015, 8.794, 3.735], [7.618, 9.938, 10.357], [1.249, 3.823, 3.665], [3.819, 2.847, 7.295], [6.212, 2.145, 3.63], [6.048, 9.831, 3.128], [8.503, 4.072, 5.699], [7.65, 7.975, 2.062], [3.742, 2.494, 4.043], [9.834, 9.413, 6.351], [1.677, 1.92, 1.273], [5.135, 0.823, 1.356], [0.76, 5.004, 1.31], [5.7, 3.264, 1.087], [6.433, 7.331, 4.166], [9.638, 4.131, 10.065], [5.393, 5.674, 0.522]], "Si": [[4.959, 5.929, 9.415], [0.327, 9.052, 2.159], [7.108, 8.622, 3.47], [9.714, 9.793, 4.775], [2.348, 7.32, 8.7], [5.312, 1.98, 0.181], [8.903, 9.2, 7.651], [9.786, 4.419, 1.141], [8.174, 3.798, 7.2], [1.826, 4.745, 2.526], [10.192, 2.825, 9.247], [6.694, 0.078, 9.078], [5.073, 6.473, 3.911], [8.66, 0.41, 0.652], [8.672, 7.035, 1.207], [7.702, 6.647, 8.602], [2.625, 7.726, 3.191], [6.23, 0.867, 2.568], [2.489, 2.99, 0.311], [5.284, 3.619, 7.19], [0.111, 1.615, 1.236], [5.046, 3.337, 4.149], [3.754, 9.822, 8.08], [4.799, 4.552, 1.542], [3.303, 7.753, 5.969], [10.109, 7.803, 9.866], [2.955, 2.147, 8.509]], "Sr": [[1.804, 2.149, 5.16], [8.694, 2.628, 4.016], [4.431, 8.63, 0.481]]}}, "run_times": ["a learned potential's quench at 7 K/ps in LAMMPS, 4 melts to a run, 4 runs (396 to 404 atoms): 3,288 to 3,338 s each on 4 vCPUs (Intel Xeon).", "a learned potential's quench of 6 small cells in LAMMPS (77 atoms): 180 s on 4 vCPUs (Intel Xeon).", "r²SCAN relaxation, 6 runs (77 to 82 atoms): 15 to 201 s each on 16 vCPUs (AMD EPYC, Intel Xeon).", "r²SCAN single point, 6 runs (77 to 82 atoms): 6 to 22 s each on 16 vCPUs (AMD EPYC, Intel Xeon).", "HSE06 single point, 6 runs (77 to 82 atoms): 11 to 36 s each on 16 vCPUs (AMD EPYC, Intel Xeon)."]}